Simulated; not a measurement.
{"series": "Local modes of O_As–H_i in zinc-blende GaAs, by charge", "what_changes": "the charge", "about": "These values are gathered from the members' own records, and the series may have further members that aren't given here. A pair of members is compared in the methods that have both. The methods disagree on it if two put it in opposite orders, each by more than any stated margin, and it's otherwise too close to tell if one is within that margin. Signs are counted likewise. A percentage is null where the mean size is within the margin. Agreement between methods doesn't show that they're right.", "quantities": [{"quantity": "the harmonic wavenumber of the highest local vibrational mode of the defect's light atoms and their neighbours, in cm⁻¹", "methods_and_checks": ["Plane-wave PAW DFT in VASP, by finite displacements, in cells of 64 to 224 sites. Each method relaxes the defect itself, on one fixed lattice. A mode counts as local only outside the host's phonon bands, so a defect with none may still vibrate faster than one whose mode lies in a gap between them. Another method's value is for the mode that is highest in r²SCAN, though it may not be that method's own highest. It's r²SCAN's value times their ratio, which may be from a smaller cell or fewer k-points. A small v is a vacancy. For modes of H, r²SCAN passed a check against 43 measured lines, mostly stretches, in Si, Ge, III–V and II–VI compounds and oxides. Taking the anharmonic fundamental where one is given, it was 3.3% off on average and 12% at worst, and its changes between defects in one host were 15% off, with the right sign in all 61 that were over 3%. Ten of those stretches have only a harmonic value, which was 5% too high on average. With the same anharmonic shifts, HSE06 was about 4% off (mostly too high), PBEsol 6% (mostly too low) and RPBE 3%."], "members": [{"member": "0", "note": "In r²SCAN it lies 633% above the host's phonon bands. The light atom with the largest share is H (99%), which is nearest to Ga at 1.54 Å.", "r²SCAN": 2090.0, "HSE06": 2097.0, "PBEsol": 1961.0, "RPBE": 2014.0}, {"member": "+2", "note": "In r²SCAN it lies 1163% above the host's phonon bands. The light atom with the largest share is H (94%), which is nearest to O at 0.97 Å.", "r²SCAN": 3602.0, "HSE06": 3683.0, "PBEsol": 3435.0, "RPBE": 3504.0}], "agreement": {"margin": 10.0, "all methods": {"on_each_member's_sign": {"agree": 2, "disagree": 0}, "on_each_pair's_order": {"agree": 1, "disagree": 0}}, "HSE06 against r²SCAN": {"on_each_member's_sign": {"agree": 2, "disagree": 0}, "on_each_pair's_order": {"agree": 1, "disagree": 0}, "mean_difference": 44.0, "mean_absolute_difference_as_percent_of_the_mean_size": 1.5, "mean_absolute_difference_in_changes_between_members_as_percent_of_their_mean_size": 4.9}, "PBEsol against r²SCAN": {"on_each_member's_sign": {"agree": 2, "disagree": 0}, "on_each_pair's_order": {"agree": 1, "disagree": 0}, "mean_difference": -148.0, "mean_absolute_difference_as_percent_of_the_mean_size": 5.2, "mean_absolute_difference_in_changes_between_members_as_percent_of_their_mean_size": 2.5}, "RPBE against r²SCAN": {"on_each_member's_sign": {"agree": 2, "disagree": 0}, "on_each_pair's_order": {"agree": 1, "disagree": 0}, "mean_difference": -87.0, "mean_absolute_difference_as_percent_of_the_mean_size": 3.1, "mean_absolute_difference_in_changes_between_members_as_percent_of_their_mean_size": 1.5}}}]}